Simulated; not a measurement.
{"formula": "ZrAg4", "space_group": "Pnma", "property": "plasma frequency and Fermi velocity", "method": {"name": "r²SCAN", "program": "The DFT code and BoltzTraP2 26.3.1", "known_error": "In our tests on 28 metals, its plasma frequencies missed the measured ones by 13% in the median and were mostly too high, most of all in the magnets Fe and FeSn, at 1.7 and 2.6 times the measured."}, "notes": ["BoltzTraP2 interpolated the bands from 288 irreducible k-points. The sums over the Fermi surface are at 300 K, without spin–orbit coupling. The plasma frequency is Drude's, unscreened. All electrons are taken to have one mean free path λ, which isn't calculated. Correlations that make electrons heavier are left out."], "values": {"plasma_frequency_eV": 3.13, "rms_fermi_velocity_1e5_m_per_s": 3.87, "resistivity_times_mean_free_path_1e-16_ohm_m2": 21.9, "lowest_plasma_frequency_eV": 2.86, "highest_plasma_frequency_eV": 3.42, "resistivity_times_mean_free_path_along_best_axis_1e-16_ohm_m2": 20.6, "resistivity_times_mean_free_path_along_worst_axis_1e-16_ohm_m2": 24.2}, "structure": {"cell": {"a": 5.07, "b": 4.904, "c": 14.483}, "sites": [["Zr", "4c", 0.1548, 0.25, 0.0964], ["Ag", "4c", 0.1548, 0.25, 0.2988], ["Ag", "4c", 0.1599, 0.25, 0.502], ["Ag", "4c", 0.1725, 0.25, 0.8962], ["Ag", "4c", 0.1742, 0.25, 0.7002]], "relaxed_in": "r²SCAN", "starting_structure": "a guess, made by putting other elements into another crystal's structure, and relaxing or resizing it with learned potentials"}, "ground_state": {"method": "r²SCAN", "program": "dft", "energy_above_hull_meV_per_atom": 14, "magnetic_order": "none"}, "notes_on_the_results": {"notes": ["The plasma frequency is 3.42 eV along c, 3.08 along b and 2.86 along a, with a root mean square of 3.13. On their own k-mesh, these sums have 0.45 states per eV and atom at the Fermi level.", "The resistivity times λ is 20.6 × 10⁻¹⁶ Ω m² along c, 21.1 along b and 24.2 along a, with a harmonic mean of 21.9."]}, "run_times": {"this_property": ["r²SCAN single point with band energies, 5 runs (20 atoms, 120 k-points): from 22 s (bands at 54 k-points) to 91 s (bands at 320 k-points) on 16 vCPUs, summing to 4.4 min.", "BoltzTraP2, band interpolation and Boltzmann transport, 3 runs (20 atoms, 9 bands): from 3 s (54 irreducible k-points) to 4 s (288 irreducible k-points) on 4 vCPUs (AMD EPYC), summing to 10 s.", "Together these used 71 vCPU-minutes."]}}